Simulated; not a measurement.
{"formula": "ZnMnGa4S8", "space_group": "C2", "property": "magnetic ground state among collinear orders", "method": {"name": "r²SCAN", "program": "dft", "known_error": "On insulators without a U in our tests, it told rightly whether a magnet has a net moment or is an antiferromagnet in 124 of 135, missed measured ordered moments by 0.4 μB on average, and gave an order to 9 of 22 that really have none. Its competing phases and elements may have used one too. Put on one zero, their energies agreed within 0.13 meV per atom in nine of ten, but about one magnetic run in fifty ended in another state."}, "notes": ["The moments are spins alone, and a site's is that within a sphere whose radius is about 0.4 of its atom's shortest bond."], "caution": "Some of these results are doubtful; see the notes after them.", "structure": {"cell": {"a": 7.604, "b": 10.358, "c": 7.605, "beta": 90.03}, "sites": [["Zn", "2a", 0, 0, 0], ["Mn", "2b", 0, 0.4992, 0.5], ["Ga", "2a", 0, 0.4989, 0], ["Ga", "2b", 0, 1.0004, 0.5], ["Ga", "4c", 0.2493, 0.2497, 0.7534], ["S", "4c", 0.001, 0.8708, 0.7453], ["S", "4c", 0.0039, 0.3673, 0.2401], ["S", "4c", 0.241, 0.1322, 0.4994], ["S", "4c", 0.2445, 0.6283, 0.9959]], "relaxed_in": "r²SCAN", "starting_structure": "a guess, made by putting other elements into another crystal's structure, and relaxing or resizing it with learned potentials"}, "values": {"magnetic_order": "antiferromagnetic", "kind_of_order_is_decided_in_this_method": true, "net_moment_μB_per_formula_unit": 0.0, "site_moments_μB": {"Mn": [4.18, -4.18]}, "list_of_orders": [{"order": "the ground state's order (spins opposed in half of the Mn–Mn pairs at 6.42 Å and all at 7.60 Å)", "energy_meV_per_magnetic_atom": -6.6}, {"order": "spins opposed in all of the Mn–Mn pairs at 6.42 Å and all at 7.60 Å", "energy_meV_per_magnetic_atom": -4.0}, {"order": "spins opposed in none of the Mn–Mn pairs at 6.42 Å and all at 7.60 Å", "energy_meV_per_magnetic_atom": -3.8}, {"order": "spins opposed in half of the Mn–Mn pairs at 6.42 Å and none at 7.60 Å", "energy_meV_per_magnetic_atom": -3.6}, {"order": "parallel spins", "energy_meV_per_magnetic_atom": 0}]}, "ground_state": {"method": "r²SCAN", "program": "dft", "energy_above_hull_meV_per_atom": 1}, "notes_on_the_results": {"notes": ["By their coarse meshes of k-points, the list's energies can be several meV off.", "Spins are opposed in half of the Mn–Mn pairs at 6.42 Å and in all at 7.60 Å. The spins form alternating (111) layers, 4.8 Å apart. With its spins parallel, the net moment is 5.00 μB per formula unit, which counts the spin outside the spheres too.", "This is the lowest state found from six collinear starts. The list's distances and energies, per Mn, are from rougher runs with fewer k-points, on the structure relaxed from parallel spins. With the full k-points, and relaxed only where that promised a gain, this state lies 6.5 meV per Mn below parallel spins. Relaxing this order promised next to no gain, so its structure is the one to which the parallel start relaxed. The list leaves out further states, from −1.5 up.", "Without a U, the gap in r²SCAN of a compound with moments on an open d shell can be several times too narrow."]}}